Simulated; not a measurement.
{"formula": "K2LiNbS4", "space_group": "P-1", "property": "orbital make-up of the electronic states", "method": {"name": "r²SCAN+rVV10, with Löwdin's projections of the states", "program": "our DFT code", "known_error": "In our tests on 61 crystals, our DFT code and VASP agreed within 0.05 eV on a centre and 1 point on a share nine times in ten, but another choice of orbitals often changes a share by 10 to 60% of itself, and typically moves a centre by 0.1 eV, or by 0.3 for an early metal's d and 0.7 for a metal's p."}, "notes": ["Our DFT code projects the states on free atoms' orbitals, made orthogonal by Löwdin's method, and our own script averages over energy, so counts and shares are approximate.", "A shell's centre is the mean energy of the middle 80% of its filled states, over all its element's atoms, and its marks are the means around their 10% and 90% points. Its count includes its share of the bonds, so a formally empty shell has one too.", "Energies are from the valence-band top, and states are counted down to −17 eV. A shell may have gaps between its marks, so its centre is a mean and needn't be a level. Weight in a distant band can pull a mark far out, and the centre too.", "The shares of the highest filled and the lowest empty state are means over any states that are degenerate with them. Those within 0.3 eV can differ, since a flatter band nearby can outweigh that state.", "The rest of the states lies in shells that aren't named, such as most elements' outer s, or in no orbital, as between the atoms. Most metals' empty p shells aren't projected on, so their neighbours' counts and shares take in part of that weight.", "The remaining notes are on the crystal's structure and ground state.", "The gap in r²SCAN+rVV10 is typically 20 to 30% too narrow, by our tests."], "structure": {"cell": {"a": 6.882, "b": 11.035, "c": 11.601, "alpha": 72.39, "beta": 88.27, "gamma": 82.88}, "sites": [["K", "2i", 0.1691, 0.0937, 0.2626], ["K", "2i", 0.2523, 0.6376, 0.7187], ["K", "2i", 0.2505, 0.1579, 0.8611], ["K", "2i", 0.2576, 0.6512, 0.3474], ["Li", "2i", 0.2593, 0.4707, 0.065], ["Li", "2i", 0.334, 0.9903, 0.5898], ["Nb", "2i", 0.2688, 0.2807, 0.4887], ["Nb", "2i", 0.2835, 0.7724, 0.9903], ["S", "2i", 0.02, 0.6709, 0.978], ["S", "2i", 0.041, 0.1428, 0.5425], ["S", "2i", 0.2214, 0.9023, 0.1085], ["S", "2i", 0.2396, 0.3837, 0.2876], ["S", "2i", 0.2464, 0.4145, 0.6039], ["S", "2i", 0.3629, 0.8865, 0.8], ["S", "2i", 0.4379, 0.8479, 0.4699], ["S", "2i", 0.4711, 0.3831, 0.9211]], "relaxed_in": "r²SCAN+rVV10", "starting_structure": "a guess, made by putting other elements into another crystal's structure, and relaxing or resizing it with learned potentials"}, "values": {"filled_shells": {"K 3p": {"electrons_per_atom": 6.0, "centre_eV": -12.82, "lower_mark_eV": -13.0, "upper_mark_eV": -12.6}, "Nb 4d": {"electrons_per_atom": 3.9, "centre_eV": null, "lower_mark_eV": null, "upper_mark_eV": -1.7}, "S 3p": {"electrons_per_atom": 4.8, "centre_eV": -1.62, "lower_mark_eV": -2.8, "upper_mark_eV": -0.4}}, "shares_within_0.3_eV_of_the_valence_band_top_percent": {"S 3p": 97, "Nb 4d": 1, "the rest": 2}, "shares_within_0.3_eV_of_the_conduction_band_bottom_percent": {"Nb 4d": 60, "S 3p": 27, "the rest": 13}, "shares_of_the_highest_filled_state_percent": {"S 3p": 98, "Nb 4d": 1, "the rest": 2}, "shares_of_the_lowest_empty_state_percent": {"Nb 4d": 60, "S 3p": 23, "the rest": 17}}, "ground_state": {"method": "r²SCAN+rVV10", "program": "our DFT code", "energy_above_hull_meV_per_atom": 3, "magnetic_order": "none"}, "notes_on_the_results": {"notes": ["Part of Nb 4d lies far down, among the s bands, which pull its lower mark down to −7.9 eV, and can pull its centre too, which comes out at −2.59 eV, so neither is given as a value.", "The highest energy at which K 3p holds most of the states is −12.64 eV, and the next band begins 0.60 eV above that."]}, "run_times": {"this_property": ["Our DFT code, r²SCAN+rVV10 single point with density of states (32 atoms, 36 k-points, 240-point k-mesh for the density of states): 3.5 min on 16 vCPUs (Intel Xeon)."]}}